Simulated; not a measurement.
{"series": "On Cu(111) with an adatom, one Cu atom takes 2 of an anionic ligand", "what_changes": "the ligand", "about": "These values are gathered from the members' own records, and the series may have further members that aren't given here. A pair of members is compared in the methods that have both. The methods disagree on it if two put it in opposite orders, each by more than any stated margin, and it's otherwise too close to tell if one is within that margin. Signs are counted likewise. A percentage is null where the mean size is within the margin. Agreement between methods doesn't show that they're right.", "quantities": [{"quantity": "the energy to take up the last ligand from its acid, in eV", "methods_and_checks": ["A model of a step in thermal atomic layer etching. Materials and reagents are varied systematically, so this pair needn't be a known or workable etch. Each value is the energy of its equation's right side less the left, so a large positive one is a very unfavourable step. What isn't in square brackets is a gas. Each gas is the one written molecule, though some would condense or form dimers, as those of Al and Ga do strongly. Plane-wave PAW DFT, with no zero-point terms. Learned potentials proposed the structures, r²SCAN+rVV10 converged them, and any other method is a single point on those. RPBE has no dispersion term, so can put a state that dispersion binds, as it does a large adsorbed molecule, far too high. This sort of step hasn't been checked against measurements on surfaces."], "members": [{"member": "CH₃COO", "note": "[Cu with 1 CH₃COO] + CH₃COOH → [Cu with 2 CH₃COO] + 0.5 H₂.", "r²SCAN+rVV10": -0.93, "rev-vdW-DF2": -0.53, "RPBE": 0.43}, {"member": "HCOO", "note": "[Cu with 1 HCOO] + HCOOH → [Cu with 2 HCOO] + 0.5 H₂.", "r²SCAN+rVV10": -0.89, "rev-vdW-DF2": -0.59, "RPBE": 0.07}, {"member": "Me₂amd", "note": "[Cu with 1 Me₂amd] + H(Me₂amd) → [Cu with 2 Me₂amd] + 0.5 H₂. Me₂amd is N,N'-dimethylacetamidinate.", "r²SCAN+rVV10": -1.44, "rev-vdW-DF2": -1.13, "RPBE": 0.29}, {"member": "acac", "note": "[Cu with 1 acac] + Hacac → [Cu with 2 acac] + 0.5 H₂. acac is acetylacetonate. Its own record lists a doubt.", "r²SCAN+rVV10": -0.67, "rev-vdW-DF2": -0.22, "RPBE": 1.51}, {"member": "hfac", "note": "[Cu with 1 hfac] + Hhfac → [Cu with 2 hfac] + 0.5 H₂. hfac is hexafluoroacetylacetonate. Its own record lists a doubt.", "r²SCAN+rVV10": -0.94, "rev-vdW-DF2": -0.44, "RPBE": 1.26}, {"member": "tfac", "note": "[Cu with 1 tfac] + Htfac → [Cu with 2 tfac] + 0.5 H₂. tfac is trifluoroacetylacetonate. Its own record lists a doubt.", "r²SCAN+rVV10": -0.79, "rev-vdW-DF2": -0.29, "RPBE": 1.32}], "agreement": {"margin": 0.03, "all methods but RPBE": {"on_each_member's_sign": {"agree": 6, "disagree": 0}, "on_each_pair's_order": {"agree": 12, "disagree": 2, "too_close_to_tell": 1}}, "all methods": {"on_each_member's_sign": {"agree": 0, "disagree": 6}, "on_each_pair's_order": {"agree": 11, "disagree": 3, "too_close_to_tell": 1}}, "rev-vdW-DF2 against r²SCAN+rVV10": {"on_each_member's_sign": {"agree": 6, "disagree": 0}, "on_each_pair's_order": {"agree": 12, "disagree": 2, "too_close_to_tell": 1}, "mean_difference": 0.41, "mean_absolute_difference_as_percent_of_the_mean_size": 43.5, "mean_absolute_difference_in_changes_between_members_as_percent_of_their_mean_size": 37.3}, "RPBE against r²SCAN+rVV10": {"on_each_member's_sign": {"agree": 0, "disagree": 6}, "on_each_pair's_order": {"agree": 11, "disagree": 3, "too_close_to_tell": 1}, "mean_difference": 1.76, "mean_absolute_difference_as_percent_of_the_mean_size": 186.2, "mean_absolute_difference_in_changes_between_members_as_percent_of_their_mean_size": 208.3}}}, {"quantity": "the energy for the atom to leave with its ligands, in eV", "methods_and_checks": ["A model of a step in thermal atomic layer etching. Materials and reagents are varied systematically, so this pair needn't be a known or workable etch. Each value is the energy of its equation's right side less the left, so a large positive one is a very unfavourable step. What isn't in square brackets is a gas. Each gas is the one written molecule, though some would condense or form dimers, as those of Al and Ga do strongly. Plane-wave PAW DFT, with no zero-point terms. Learned potentials proposed the structures, r²SCAN+rVV10 converged them, and any other method is a single point on those. RPBE has no dispersion term, so can put a state that dispersion binds, as it does a large adsorbed molecule, far too high. This sort of step hasn't been checked against measurements on surfaces."], "members": [{"member": "CH₃COO", "note": "[Cu with 2 CH₃COO] → [flat surface] + Cu(CH₃COO)₂.", "r²SCAN+rVV10": 2.7, "rev-vdW-DF2": 2.23, "RPBE": 0.57}, {"member": "HCOO", "note": "[Cu with 2 HCOO] → [flat surface] + Cu(HCOO)₂.", "r²SCAN+rVV10": 2.8, "rev-vdW-DF2": 2.43, "RPBE": 1.11}, {"member": "Me₂amd", "note": "[Cu with 2 Me₂amd] → [flat surface] + Cu(Me₂amd)₂.", "r²SCAN+rVV10": 3.77, "rev-vdW-DF2": 3.27, "RPBE": 0.54}, {"member": "acac", "note": "[Cu with 2 acac] → [flat surface] + Cu(acac)₂. Its own record lists a doubt.", "r²SCAN+rVV10": 1.95, "rev-vdW-DF2": 1.46, "RPBE": -1.07}, {"member": "hfac", "note": "[Cu with 2 hfac] → [flat surface] + Cu(hfac)₂. Its own record lists a doubt.", "r²SCAN+rVV10": 2.14, "rev-vdW-DF2": 1.61, "RPBE": -0.87}, {"member": "tfac", "note": "[Cu with 2 tfac] → [flat surface] + Cu(tfac)₂. Its own record lists a doubt.", "r²SCAN+rVV10": 2.01, "rev-vdW-DF2": 1.5, "RPBE": -0.88}], "agreement": {"margin": 0.03, "all methods but RPBE": {"on_each_member's_sign": {"agree": 6, "disagree": 0}, "on_each_pair's_order": {"agree": 15, "disagree": 0}}, "all methods": {"on_each_member's_sign": {"agree": 3, "disagree": 3}, "on_each_pair's_order": {"agree": 12, "disagree": 1, "too_close_to_tell": 2}}, "rev-vdW-DF2 against r²SCAN+rVV10": {"on_each_member's_sign": {"agree": 6, "disagree": 0}, "on_each_pair's_order": {"agree": 15, "disagree": 0}, "mean_difference": -0.478, "mean_absolute_difference_as_percent_of_the_mean_size": 18.7, "mean_absolute_difference_in_changes_between_members_as_percent_of_their_mean_size": 7.7}, "RPBE against r²SCAN+rVV10": {"on_each_member's_sign": {"agree": 3, "disagree": 3}, "on_each_pair's_order": {"agree": 12, "disagree": 1, "too_close_to_tell": 2}, "mean_difference": -2.66, "mean_absolute_difference_as_percent_of_the_mean_size": 103.9, "mean_absolute_difference_in_changes_between_members_as_percent_of_their_mean_size": 87.2}}}, {"quantity": "the energy of the whole removal from this site, in eV", "methods_and_checks": ["A model of a step in thermal atomic layer etching. Materials and reagents are varied systematically, so this pair needn't be a known or workable etch. Each value is the energy of its equation's right side less the left, so a large positive one is a very unfavourable step. What isn't in square brackets is a gas. Each gas is the one written molecule, though some would condense or form dimers, as those of Al and Ga do strongly. Plane-wave PAW DFT, with no zero-point terms. Learned potentials proposed the structures, r²SCAN+rVV10 converged them, and any other method is a single point on those. RPBE has no dispersion term, so can put a state that dispersion binds, as it does a large adsorbed molecule, far too high. This sort of step hasn't been checked against measurements on surfaces."], "members": [{"member": "CH₃COO", "note": "[surface] + 2 CH₃COOH → [flat surface] + Cu(CH₃COO)₂ + H₂.", "r²SCAN+rVV10": 0.56, "rev-vdW-DF2": 0.82, "RPBE": 0.74}, {"member": "HCOO", "note": "[surface] + 2 HCOOH → [flat surface] + Cu(HCOO)₂ + H₂.", "r²SCAN+rVV10": 0.69, "rev-vdW-DF2": 0.95, "RPBE": 0.86}, {"member": "Me₂amd", "note": "[surface] + 2 H(Me₂amd) → [flat surface] + Cu(Me₂amd)₂ + H₂.", "r²SCAN+rVV10": 1.13, "rev-vdW-DF2": 1.31, "RPBE": 1.34}, {"member": "acac", "note": "[surface] + 2 Hacac → [flat surface] + Cu(acac)₂ + H₂. Its own record lists a doubt.", "r²SCAN+rVV10": 0.07, "rev-vdW-DF2": 0.44, "RPBE": 0.47}, {"member": "hfac", "note": "[surface] + 2 Hhfac → [flat surface] + Cu(hfac)₂ + H₂. Its own record lists a doubt.", "r²SCAN+rVV10": -0.17, "rev-vdW-DF2": 0.22, "RPBE": 0.28}, {"member": "tfac", "note": "[surface] + 2 Htfac → [flat surface] + Cu(tfac)₂ + H₂. Its own record lists a doubt.", "r²SCAN+rVV10": 0.0, "rev-vdW-DF2": 0.38, "RPBE": 0.43}], "agreement": {"margin": 0.03, "all methods but RPBE": {"on_each_member's_sign": {"agree": 4, "disagree": 1, "too_close_to_tell": 1}, "on_each_pair's_order": {"agree": 15, "disagree": 0}}, "all methods": {"on_each_member's_sign": {"agree": 4, "disagree": 1, "too_close_to_tell": 1}, "on_each_pair's_order": {"agree": 15, "disagree": 0}}, "rev-vdW-DF2 against r²SCAN+rVV10": {"on_each_member's_sign": {"agree": 4, "disagree": 1, "too_close_to_tell": 1}, "on_each_pair's_order": {"agree": 15, "disagree": 0}, "mean_difference": 0.307, "mean_absolute_difference_as_percent_of_the_mean_size": 70.2, "mean_absolute_difference_in_changes_between_members_as_percent_of_their_mean_size": 16.8}, "RPBE against r²SCAN+rVV10": {"on_each_member's_sign": {"agree": 4, "disagree": 1, "too_close_to_tell": 1}, "on_each_pair's_order": {"agree": 15, "disagree": 0}, "mean_difference": 0.307, "mean_absolute_difference_as_percent_of_the_mean_size": 70.2, "mean_absolute_difference_in_changes_between_members_as_percent_of_their_mean_size": 25.8}}}, {"quantity": "the energy of the whole removal from the bulk crystal, in eV", "methods_and_checks": ["A model of a step in thermal atomic layer etching. Materials and reagents are varied systematically, so this pair needn't be a known or workable etch. Each value is the energy of its equation's right side less the left, so a large positive one is a very unfavourable step. What isn't in square brackets is a gas. Each gas is the one written molecule, though some would condense or form dimers, as those of Al and Ga do strongly. Plane-wave PAW DFT, with no zero-point terms. Learned potentials proposed the structures, r²SCAN+rVV10 converged them, and any other method is a single point on those. RPBE has no dispersion term, so can put a state that dispersion binds, as it does a large adsorbed molecule, far too high. This sort of step hasn't been checked against measurements on surfaces."], "members": [{"member": "CH₃COO", "note": "[Cu's share of the crystal] + 2 CH₃COOH → Cu(CH₃COO)₂ + H₂.", "r²SCAN+rVV10": 1.53, "rev-vdW-DF2": 1.64, "RPBE": 1.46}, {"member": "HCOO", "note": "[Cu's share of the crystal] + 2 HCOOH → Cu(HCOO)₂ + H₂.", "r²SCAN+rVV10": 1.66, "rev-vdW-DF2": 1.78, "RPBE": 1.58}, {"member": "Me₂amd", "note": "[Cu's share of the crystal] + 2 H(Me₂amd) → Cu(Me₂amd)₂ + H₂.", "r²SCAN+rVV10": 2.1, "rev-vdW-DF2": 2.14, "RPBE": 2.05}, {"member": "acac", "note": "[Cu's share of the crystal] + 2 Hacac → Cu(acac)₂ + H₂. Its own record lists a doubt.", "r²SCAN+rVV10": 1.04, "rev-vdW-DF2": 1.27, "RPBE": 1.19}, {"member": "hfac", "note": "[Cu's share of the crystal] + 2 Hhfac → Cu(hfac)₂ + H₂. Its own record lists a doubt.", "r²SCAN+rVV10": 0.8, "rev-vdW-DF2": 1.05, "RPBE": 0.99}, {"member": "tfac", "note": "[Cu's share of the crystal] + 2 Htfac → Cu(tfac)₂ + H₂. Its own record lists a doubt.", "r²SCAN+rVV10": 0.96, "rev-vdW-DF2": 1.2, "RPBE": 1.14}], "agreement": {"margin": 0.03, "all methods but RPBE": {"on_each_member's_sign": {"agree": 6, "disagree": 0}, "on_each_pair's_order": {"agree": 15, "disagree": 0}}, "all methods": {"on_each_member's_sign": {"agree": 6, "disagree": 0}, "on_each_pair's_order": {"agree": 15, "disagree": 0}}, "rev-vdW-DF2 against r²SCAN+rVV10": {"on_each_member's_sign": {"agree": 6, "disagree": 0}, "on_each_pair's_order": {"agree": 15, "disagree": 0}, "mean_difference": 0.165, "mean_absolute_difference_as_percent_of_the_mean_size": 12.2, "mean_absolute_difference_in_changes_between_members_as_percent_of_their_mean_size": 17.1}, "RPBE against r²SCAN+rVV10": {"on_each_member's_sign": {"agree": 6, "disagree": 0}, "on_each_pair's_order": {"agree": 15, "disagree": 0}, "mean_difference": 0.0533, "mean_absolute_difference_as_percent_of_the_mean_size": 8.9, "mean_absolute_difference_in_changes_between_members_as_percent_of_their_mean_size": 25.3}}}]}